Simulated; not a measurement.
{"formula": "EuPdPt", "space_group": "Imma", "property": "plasma frequency and Fermi velocity", "method": {"name": "r²SCAN", "program": "The DFT code and BoltzTraP2 26.3.1", "known_error": "In our tests on 28 metals, its plasma frequencies missed the measured ones by 13% in the median and were mostly too high, most of all in the magnets Fe and FeSn, at 1.7 and 2.6 times the measured."}, "notes": ["BoltzTraP2 interpolated the bands from 677 irreducible k-points. The sums over the Fermi surface are at 300 K, without spin–orbit coupling. The plasma frequency is Drude's, unscreened. All electrons are taken to have one mean free path λ, which isn't calculated. Correlations that make electrons heavier are left out.", "These are the figures of the magnetic order that is given, and can change much with that order.", "The remaining notes are on the crystal's structure and ground state.", "r²SCAN puts Eu's filled 4f levels too high, which narrows the gap of a compound of divalent Eu or closes it, and its volume can be 5% too small.", "r²SCAN can choose the wrong magnetic order in a metal."], "caution": "The crystal's structure or ground state is in some doubt; see the notes after the results.", "structure": {"cell": {"a": 5.482, "b": 5.468, "c": 7.763}, "sites": [["Eu", "4e", 0, 0.25, 0.6267], ["Pd", "4c", 0.25, 0.25, 0.25], ["Pt", "4a", 0, 0, 0]], "relaxed_in": "r²SCAN", "starting_structure": "a guess, made by putting other elements into another crystal's structure, and relaxing or resizing it with learned potentials"}, "values": {"plasma_frequency_eV": 3.26, "rms_fermi_velocity_1e5_m_per_s": 3.14, "resistivity_times_mean_free_path_1e-16_ohm_m2": 16.4, "lowest_plasma_frequency_eV": 2.82, "highest_plasma_frequency_eV": 3.72, "resistivity_times_mean_free_path_along_best_axis_1e-16_ohm_m2": 13.3, "resistivity_times_mean_free_path_along_worst_axis_1e-16_ohm_m2": 20.4, "spin_polarisation_of_current_percent": 13}, "ground_state": {"method": "r²SCAN", "program": "dft", "energy_above_hull_meV_per_atom": 0, "magnetic_order": "ferromagnetic"}, "notes_on_the_results": {"notes": ["The plasma frequency is 3.72 eV along b, 3.16 along c and 2.82 along a, with a root mean square of 3.26.", "The resistivity times λ is 13.3 × 10⁻¹⁶ Ω m² along b, 17.2 along c and 20.4 along a, with a harmonic mean of 16.4.", "The mean plasma frequency is 2.45 eV for the majority spin and 2.14 eV for the minority spin, which add in squares. In these sums the two spins have 0.61 and 0.18 states per eV and atom, with root-mean-square velocities of 2.69 and 4.31 × 10⁵ m/s. With one relaxation time, the current's spin polarisation is 13%, in favour of the majority spin.", "The remaining notes are on the crystal's structure and ground state.", "Spin–orbit coupling takes the ground state's density of states at the Fermi level from 0.85 to 1.20 per eV per atom. So large a change may come from a sharp peak, and is then unreliable."]}, "run_times": {"this_property": ["r²SCAN single point with band energies, 6 runs (6 atoms, 9×9×9 k-mesh, spin-polarised): from 21 s (bands at 102 k-points) to 41 s (bands at 320 k-points) on 16 vCPUs (Intel Xeon), summing to 2.9 min.", "BoltzTraP2, band interpolation and Boltzmann transport, 3 runs (6 atoms, 25 bands): from 22 s (102 irreducible k-points) to 26 s (677 irreducible k-points) on 4 vCPUs (AMD EPYC), summing to 71 s.", "Together these used 51 vCPU-minutes."]}}